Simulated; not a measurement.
{"formula": "La6CoGe2S14", "space_group": "P3", "property": "magnetic ground state among collinear orders", "method": {"name": "r²SCAN", "program": "dft", "known_error": "On insulators without a U in our tests, it told rightly whether a magnet has a net moment or is an antiferromagnet in 124 of 135, missed measured ordered moments by 0.4 μB on average, and gave an order to 9 of 22 that really have none. Its competing phases and elements may have used one too. Put on one zero, their energies agreed within 0.13 meV per atom in nine of ten, but about one magnetic run in fifty ended in another state."}, "notes": ["The moments are spins alone, and a site's is that within a sphere whose radius is about 0.4 of its atom's shortest bond.", "A label such as S3 counts that element's sites, in the structure's order."], "caution": "Some of these results are doubtful; see the notes after them.", "values": {"magnetic_order": "ferromagnetic", "kind_of_order_is_decided_in_this_method": false, "net_moment_μB_per_formula_unit": 3.0, "magnetisation_T": 0.064, "site_moments_μB": {"Co": 2.51, "S3": 0.05, "S5": 0.05}, "list_of_orders": [{"order": "spins opposed in all of the Co–Co pairs at 5.85 Å and 2/3 at 10.35 Å", "energy_meV_per_magnetic_atom": -0.3}, {"order": "spins opposed in none of the Co–Co pairs at 5.85 Å and 2/3 at 10.35 Å", "energy_meV_per_magnetic_atom": -0.2}, {"order": "spins opposed in all of the Co–Co pairs at 5.85 Å and none at 10.35 Å", "energy_meV_per_magnetic_atom": -0.2}, {"order": "parallel spins", "energy_meV_per_magnetic_atom": 0}]}, "structure": {"cell": {"a": 10.347, "c": 5.85}, "sites": [["La", "3d", 0.1266, 0.3549, 0], ["La", "3d", 0.3555, 0.2302, 0.4986], ["Co", "1a", 0, 0, 0.7328], ["Ge", "1b", "1/3", "2/3", 0.5854], ["Ge", "1c", "2/3", "1/3", 0.0792], ["S", "1b", "1/3", "2/3", 0.2129], ["S", "1c", "2/3", "1/3", 0.7071], ["S", "3d", 0.0836, 0.2401, 0.4997], ["S", "3d", 0.1073, 0.5849, 0.7324], ["S", "3d", 0.2396, 0.1533, 0.9664], ["S", "3d", 0.5206, 0.1076, 0.2272]], "relaxed_in": "r²SCAN", "starting_structure": "a guess, made by putting other elements into another crystal's structure, and relaxing or resizing it with learned potentials"}, "ground_state": {"method": "r²SCAN", "program": "dft", "energy_above_hull_meV_per_atom": 0}, "notes_on_the_results": {"notes": ["By their coarse meshes of k-points, the list's energies can be several meV off.", "The lowest orders that were compared lie within 1 meV per magnetic atom of each other, so in this method the crystal would order only below about 10 K, if at all, unless other pairs of spins couple more strongly.", "The magnetic order is undecided, since the lowest states are too close to rank with confidence. One of them has opposed spins and no net moment, and the values are for another.", "No state is clearly lower than this one, of those found from five collinear starts. The list's distances and energies, per Co, are from rougher runs with fewer k-points, on the structure relaxed from parallel spins. With the full k-points, and relaxed only where that promised a gain, the best other state lies 0.2 meV per Co lower. That is so slight that parallel spins are shown by convention. In the rougher runs, an opposed order at −0.2 meV per Co has a gap in r²SCAN that is 0.05 eV wider than parallel spins'. The list leaves out the state without moments, which lies at +1222.", "Without a U, the gap in r²SCAN of a compound with moments on an open d shell can be several times too narrow."]}}